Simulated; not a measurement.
{"material": "Immm CsO(010) on P-3m1 HfS₂(0001)", "family": "junctions of semiconductors and insulators", "design": {"substrate": "HfS2", "film": "CsO", "fit": 1}, "method": "One abrupt interface between two stoichiometric slabs in vacuum, at 0 K, with the film strained to the substrate. Indices are on the axes of each space group's standard setting. Each crystal was relaxed beforehand in r²SCAN+rVV10 in VASP. The learned potential PET-MAD ranked its faces and endings, and with D3 chose the arrangement, and but for magnetic metals and some other magnets set the film's thinning and inner displacements and each slab's far face, which DFT holds as they are. r²SCAN+rVV10 in our DFT code (PAW, 480 eV, dipole correction) relaxed up to 6 Å on each side of the interface, and the same atoms of each slab alone, for up to three pairs of endings. The values are those of the pair with the highest work of separation less the cost of its two cuts, which is the potential's less what the bare slabs gain in DFT. Band edges are those of the unstrained bulk crystals in HSE06, plus any spin–orbit shift from r²SCAN in VASP, lined up by the atoms' potentials in each slab's middle, and followed to the interface along any field there.", "check_against_measurements": {"summary": "The valence offsets were compared with published measurements on 103 pairs, whatever face was measured, and the conduction offsets on 40, many of them derived from measured gaps. They were 0.91 and 0.93 eV off (root mean square). Half of the valence offsets were within 0.38 eV, but 19 missed by over 1 eV, and the worst by 3.9 eV. Sorted afterwards, those with a face that is said to be made neutral by a partly filled plane, or with a warning of a field, did no better than predicting no change, and those with a gap of over 6 eV were about 1.2 eV off. The work and the dipole are unchecked. About a fifth of the library was added after this comparison: most of its magnets, ordered alloys and semimetals, every crystal of over 24 atoms, and those with Pr, Nd or a noble gas.", "properties": {"valence offset": {"bar": "missed, with a mean error in a change of 0.92 eV, against a bar of 0.35 and 1.76 for predicting no change", "least_change_taken_as_resolved": "0.95 eV"}, "conduction offset": {"bar": "missed, with a mean error in a change of 0.70 eV, against a bar of 0.35 and 1.42 for predicting no change", "least_change_taken_as_resolved": "0.95 eV"}}}, "known_limit": "Our DFT code often warns that a k-mesh, which is shifted off Γ, lacks the crystal's symmetry. For 107 bulk crystals with that warning, the HSE06 gaps were within 0.1 eV of VASP's. Its effect on the slabs is untested.", "warnings": ["Nothing tests how far the two crystals would react in time, or whether this interface could be grown. Other faces, endings or oxygen contents can give very different values."], "caution": "Some of these results are doubtful; see the notes after them.", "substrate": {"formula": "HfS2", "space_group": "P-3m1", "lattice_lengths_A": [3.63, 3.63, 5.885], "face": "(0001)", "cells_in_the_ending": 1, "outer_planes_before_relaxing": "S, Hf at 1.4 Å, S at 2.9 Å", "on_the_relaxed_bare_face": "each element's outermost atom lies at a depth of 0.0 Å for S and 1.4 Å for Hf", "hse06_gap_eV": 1.85, "r2scan_rvv10_gap_without_spin_orbit_coupling_eV": 1.33, "spin_orbit_coupling_included": true, "bare_ionisation_energy_eV": 6.81, "bare_electron_affinity_eV": 4.96}, "film": {"formula": "CsO", "space_group": "Immm", "lattice_lengths_A": [4.281, 6.384, 7.485], "face": "(010)", "cells_in_the_ending": 1, "outer_planes_before_relaxing": "O, Cs₂ at 0.8 Å, O at 1.5 Å", "on_the_relaxed_bare_face": "each element's outermost atom lies at a depth of 0.0 Å for O and 0.6 Å for Cs", "note": "The lattice lengths are the unstrained crystal's, and the bare levels the strained film's.", "hse06_gap_eV": 3.23, "r2scan_rvv10_gap_without_spin_orbit_coupling_eV": 2.08, "spin_orbit_coupling_included": true, "bare_ionisation_energy_eV": 3.29, "bare_electron_affinity_eV": 0.06}, "fit": "3 cells of CsO(010) on 8 of HfS₂(0001), with [001] along [11-20], in 91.3 Å² and 168 atoms; the film is strained by −2.1% and −3.0% in the plane and +2.0% along its normal", "values": {"valence_offset_eV": 0.94, "conduction_offset_eV": 2.32, "work_of_separation_J_per_m2": 0.47, "shortest_distance_across_A": 3.03, "interface_dipole_eV": -2.58, "alignment": "staggered (type II), with the lower conduction edge in HfS₂ and the higher valence edge in CsO"}, "standard_errors": {"valence_offset_eV": 0.2, "conduction_offset_eV": 0.2, "interface_dipole_eV": 0.2}, "definitions": {"valence_offset_eV": "The film's valence edge less the substrate's.", "conduction_offset_eV": "The film's conduction edge less the substrate's.", "work_of_separation_J_per_m2": "The energy to part the interface into two relaxed slabs, with the film still strained.", "shortest_distance_across_A": "The shortest distance between an atom of the substrate and one of the film.", "interface_dipole_eV": "How far joining raises the film's levels against the substrate's, from where a common vacuum level puts them.", "standard_errors": "Rough allowances for tied endings, a field in a slab, charge in r²SCAN's bands or a semimetal's gap on the k-mesh. They aren't statistical, and leave out the method's own error."}, "search": ["the learned potential PET-MAD, with D3's dispersion, relaxed 32 placings, and has a work of separation of 0.61 J/m² for this one", "HfS₂ ends, before relaxing and in one cell of its face, in S, Hf at 1.4 Å, S at 2.9 Å", "CsO ends, before relaxing and in one cell of its face, in O, Cs₂ at 0.8 Å, O at 1.5 Å"], "other_endings": [], "bonding": "shortest distance across 3.03 Å (O–S, the film's atom first); contacts within 1.17 times their covalent radii and 0.7 Å of both atoms' shortest: Cs–S 13.1 per nm² at 3.41–3.80 Å", "structure": {"cell_A": [[7.26, 0.0, 0.0], [0.0, 12.574, 0.0], [0.0, 0.0, 56.0]], "symbols": "S Hf S S Hf S S Hf S S Hf S S Hf S S Hf S S Hf S S Hf S S Hf S S Hf S S Hf S S Hf S S Hf S S Hf S S Hf S S Hf S S Hf S S Hf S S Hf S S Hf S S Hf S S Hf S S Hf S S Hf S S Hf S S Hf S S Hf S S Hf S S Hf S S Hf S S Hf S S Hf S O Cs Cs O O Cs Cs O O Cs Cs O O Cs Cs O O Cs Cs O O Cs Cs O O Cs Cs O O Cs Cs O O Cs Cs O O Cs Cs O O Cs Cs O O Cs Cs O O Cs Cs O O Cs Cs O O Cs Cs O O Cs Cs O O Cs Cs O O Cs Cs O", "substrate_atoms": 96, "positions_from_the_learned_potential_A": [[1.81, 1.04, 7.6], [7.25, 12.56, 9.04], [7.26, 2.09, 10.47], [1.81, 1.05, 13.48], [0.0, 0.0, 14.92], [-0.0, 2.1, 16.36], [1.81, 1.05, 19.37], [0.0, 0.0, 20.8], [-0.0, 2.1, 22.24], [1.81, 1.05, 25.21], [7.26, 0.01, 26.63], [7.26, 2.09, 28.09], [5.44, 1.04, 7.6], [3.62, 12.56, 9.04], [3.63, 2.09, 10.47], [5.44, 1.05, 13.48], [3.63, 0.0, 14.92], [3.63, 2.1, 16.36], [5.44, 1.05, 19.37], [3.63, 0.0, 20.8], [3.63, 2.1, 22.24], [5.44, 1.05, 25.21], [3.62, 12.56, 26.61], [3.63, 2.08, 28.11], [3.63, 4.18, 7.6], [1.81, 3.13, 9.04], [1.81, 5.23, 10.47], [3.63, 4.19, 13.48], [1.81, 3.14, 14.92], [1.81, 5.24, 16.36], [3.63, 4.19, 19.37], [1.81, 3.14, 20.8], [1.81, 5.24, 22.24], [3.63, 4.19, 25.22], [1.8, 3.14, 26.64], [1.82, 5.22, 28.12], [1.81, 7.33, 7.6], [7.25, 6.27, 9.04], [7.26, 8.38, 10.47], [1.81, 7.33, 13.48], [7.26, 6.29, 14.92], [-0.0, 8.38, 16.36], [1.81, 7.33, 19.37], [7.26, 6.29, 20.8], [-0.0, 8.38, 22.24], [1.81, 7.32, 25.23], [7.26, 6.29, 26.66], [7.26, 8.38, 28.1], [7.26, 4.18, 7.6], [5.44, 3.13, 9.04], [5.44, 5.23, 10.47], [7.26, 4.19, 13.48], [5.44, 3.14, 14.92], [5.44, 5.24, 16.36], [7.26, 4.19, 19.37], [5.44, 3.14, 20.8], [5.44, 5.24, 22.24], [7.26, 4.2, 25.22], [5.45, 3.14, 26.63], [5.43, 5.22, 28.11], [5.44, 7.33, 7.6], [3.62, 6.27, 9.04], [3.63, 8.38, 10.47], [5.44, 7.33, 13.48], [3.63, 6.29, 14.92], [3.63, 8.38, 16.36], [5.44, 7.33, 19.37], [3.63, 6.29, 20.8], [3.63, 8.38, 22.24], [5.44, 7.32, 25.23], [3.63, 6.27, 26.64], [3.63, 8.38, 28.13], [3.63, 10.47, 7.6], [1.81, 9.42, 9.04], [1.81, 11.52, 10.47], [3.63, 10.48, 13.48], [1.81, 9.43, 14.92], [1.81, 11.53, 16.36], [3.63, 10.48, 19.37], [1.81, 9.43, 20.8], [1.81, 11.53, 22.24], [3.63, 10.45, 25.22], [1.8, 9.42, 26.64], [1.81, 11.53, 28.08], [7.26, 10.47, 7.6], [5.44, 9.42, 9.04], [5.44, 11.52, 10.47], [7.26, 10.48, 13.48], [5.44, 9.43, 14.92], [5.44, 11.53, 16.36], [7.26, 10.48, 19.37], [5.44, 9.43, 20.8], [5.44, 11.53, 22.24], [7.26, 10.47, 25.22], [5.45, 9.42, 26.64], [5.44, 11.53, 28.07], [3.6, 11.4, 48.4], [5.37, 0.91, 47.82], [1.82, 0.92, 47.85], [3.59, 11.4, 46.9], [7.21, 0.92, 45.3], [1.78, 11.4, 44.52], [5.39, 11.4, 44.52], [7.22, 0.92, 43.8], [3.59, 11.4, 42.04], [5.42, 0.93, 41.29], [1.76, 0.9, 41.29], [3.59, 11.4, 40.54], [7.22, 0.92, 38.79], [1.79, 11.41, 38.04], [5.39, 11.38, 38.04], [7.22, 0.92, 37.28], [3.6, 11.4, 35.61], [5.43, 0.93, 34.77], [1.77, 0.94, 34.77], [3.59, 11.4, 34.12], [7.23, 0.96, 32.49], [1.79, 11.42, 31.5], [5.42, 11.42, 31.49], [7.24, 0.9, 31.03], [3.6, 3.01, 48.4], [5.37, 5.1, 47.82], [1.82, 5.11, 47.85], [3.59, 3.02, 46.9], [7.21, 5.11, 45.3], [1.78, 3.01, 44.52], [5.39, 3.01, 44.52], [7.22, 5.11, 43.8], [3.59, 3.01, 42.04], [5.42, 5.13, 41.29], [1.76, 5.09, 41.29], [3.59, 3.02, 40.54], [7.22, 5.11, 38.79], [1.79, 3.03, 38.04], [5.39, 2.99, 38.04], [7.22, 5.11, 37.28], [3.61, 3.03, 35.56], [5.42, 5.12, 34.69], [1.75, 5.1, 34.71], [3.6, 3.01, 34.07], [7.22, 5.13, 32.4], [1.78, 3.02, 31.22], [5.44, 3.02, 31.23], [7.25, 5.13, 30.94], [3.6, 7.2, 48.4], [5.37, 9.3, 47.82], [1.82, 9.3, 47.85], [3.59, 7.21, 46.9], [7.21, 9.3, 45.3], [1.78, 7.2, 44.52], [5.39, 7.2, 44.52], [7.22, 9.3, 43.8], [3.59, 7.21, 42.04], [5.42, 9.32, 41.29], [1.76, 9.28, 41.29], [3.59, 7.21, 40.54], [7.22, 9.3, 38.79], [1.79, 7.22, 38.04], [5.39, 7.19, 38.04], [7.22, 9.3, 37.28], [3.58, 7.19, 35.56], [5.41, 9.27, 34.77], [1.76, 9.3, 34.78], [3.57, 7.21, 34.07], [7.22, 9.3, 32.5], [1.78, 7.24, 31.24], [5.44, 7.24, 31.19], [7.24, 9.37, 31.03]], "relaxed_positions_A": [[1.81, 1.04, 7.6], [7.25, 12.56, 9.04], [7.26, 2.09, 10.47], [1.81, 1.05, 13.48], [0.0, 0.0, 14.92], [0.0, 2.1, 16.36], [1.81, 1.05, 19.37], [0.0, 0.0, 20.8], [0.0, 2.1, 22.24], [1.81, 1.05, 25.23], [7.26, 0.01, 26.66], [7.26, 2.09, 28.13], [5.44, 1.04, 7.6], [3.62, 12.56, 9.04], [3.63, 2.09, 10.47], [5.44, 1.05, 13.48], [3.63, 0.0, 14.92], [3.63, 2.1, 16.36], [5.44, 1.05, 19.37], [3.63, 0.0, 20.8], [3.63, 2.1, 22.24], [5.44, 1.05, 25.23], [3.63, 12.56, 26.63], [3.63, 2.07, 28.14], [3.63, 4.18, 7.6], [1.81, 3.13, 9.04], [1.81, 5.23, 10.47], [3.63, 4.19, 13.48], [1.81, 3.14, 14.92], [1.81, 5.24, 16.36], [3.63, 4.19, 19.37], [1.81, 3.14, 20.8], [1.81, 5.24, 22.24], [3.63, 4.18, 25.25], [1.8, 3.14, 26.67], [1.82, 5.22, 28.17], [1.81, 7.33, 7.6], [7.25, 6.27, 9.04], [7.26, 8.38, 10.47], [1.81, 7.33, 13.48], [7.26, 6.29, 14.92], [0.0, 8.38, 16.36], [1.81, 7.33, 19.37], [7.26, 6.29, 20.8], [0.0, 8.38, 22.24], [1.81, 7.3, 25.27], [7.26, 6.28, 26.71], [7.26, 8.38, 28.15], [7.26, 4.18, 7.6], [5.44, 3.13, 9.04], [5.44, 5.23, 10.47], [7.26, 4.19, 13.48], [5.44, 3.14, 14.92], [5.44, 5.24, 16.36], [7.26, 4.19, 19.37], [5.44, 3.14, 20.8], [5.44, 5.24, 22.24], [7.26, 4.19, 25.26], [5.45, 3.14, 26.67], [5.44, 5.22, 28.17], [5.44, 7.33, 7.6], [3.62, 6.27, 9.04], [3.63, 8.38, 10.47], [5.44, 7.33, 13.48], [3.63, 6.29, 14.92], [3.63, 8.38, 16.36], [5.44, 7.33, 19.37], [3.63, 6.29, 20.8], [3.63, 8.38, 22.24], [5.44, 7.3, 25.27], [3.63, 6.26, 26.7], [3.62, 8.39, 28.17], [3.63, 10.47, 7.6], [1.81, 9.42, 9.04], [1.81, 11.52, 10.47], [3.63, 10.48, 13.48], [1.81, 9.43, 14.92], [1.81, 11.53, 16.36], [3.63, 10.48, 19.37], [1.81, 9.43, 20.8], [1.81, 11.53, 22.24], [3.63, 10.44, 25.24], [1.8, 9.42, 26.68], [1.82, 11.53, 28.1], [7.26, 10.47, 7.6], [5.44, 9.42, 9.04], [5.44, 11.52, 10.47], [7.26, 10.48, 13.48], [5.44, 9.43, 14.92], [5.44, 11.53, 16.36], [7.26, 10.48, 19.37], [5.44, 9.43, 20.8], [5.44, 11.53, 22.24], [7.26, 10.46, 25.25], [5.45, 9.42, 26.68], [5.44, 11.53, 28.1], [3.59, 11.41, 48.35], [5.37, 0.93, 47.77], [1.81, 0.93, 47.8], [3.58, 11.41, 46.85], [7.21, 0.93, 45.25], [1.78, 11.41, 44.47], [5.39, 11.41, 44.47], [7.22, 0.93, 43.74], [3.59, 11.41, 41.99], [5.42, 0.95, 41.24], [1.76, 0.91, 41.24], [3.59, 11.41, 40.49], [7.22, 0.93, 38.74], [1.79, 11.43, 37.98], [5.39, 11.39, 37.99], [7.22, 0.93, 37.23], [3.6, 11.41, 35.53], [5.43, 0.95, 34.75], [1.77, 0.95, 34.76], [3.6, 11.41, 34.05], [7.24, 0.97, 32.44], [1.79, 11.42, 31.52], [5.42, 11.42, 31.51], [7.24, 0.91, 30.99], [3.59, 3.03, 48.35], [5.37, 5.12, 47.77], [1.81, 5.12, 47.8], [3.58, 3.03, 46.85], [7.21, 5.12, 45.25], [1.78, 3.03, 44.47], [5.39, 3.03, 44.47], [7.22, 5.12, 43.74], [3.59, 3.03, 41.99], [5.42, 5.14, 41.24], [1.76, 5.1, 41.24], [3.59, 3.03, 40.49], [7.22, 5.12, 38.74], [1.79, 3.04, 37.98], [5.39, 3.01, 37.99], [7.22, 5.12, 37.23], [3.6, 3.04, 35.46], [5.42, 5.13, 34.68], [1.75, 5.11, 34.7], [3.6, 3.02, 33.98], [7.23, 5.14, 32.35], [1.78, 3.03, 31.28], [5.44, 3.03, 31.27], [7.24, 5.15, 30.91], [3.59, 7.22, 48.35], [5.37, 9.31, 47.77], [1.81, 9.31, 47.8], [3.58, 7.22, 46.85], [7.21, 9.32, 45.25], [1.78, 7.22, 44.47], [5.39, 7.22, 44.47], [7.22, 9.32, 43.74], [3.59, 7.22, 41.99], [5.42, 9.33, 41.24], [1.76, 9.29, 41.24], [3.59, 7.22, 40.49], [7.22, 9.31, 38.74], [1.79, 7.23, 37.98], [5.39, 7.2, 37.99], [7.22, 9.32, 37.23], [3.58, 7.2, 35.46], [5.42, 9.28, 34.75], [1.76, 9.3, 34.76], [3.58, 7.22, 33.98], [7.23, 9.32, 32.47], [1.78, 7.26, 31.29], [5.44, 7.25, 31.25], [7.23, 9.37, 31.01]], "largest_force_eV_per_A": 0.023}, "notes_on_the_results": {"warnings": ["In r²SCAN's narrower gaps the two crystals' bands overlap, so charge that passes between them may make the offsets too small."]}, "run_times": ["structure search with the learned potential PET-MAD and D3 (168 atoms): 256 s on 16 vCPUs (AMD EPYC).", "r²SCAN+rVV10 potentials and edges of a bulk crystal in our DFT code, 2 runs (3 to 4 atoms): 5 to 12 s each on 16 vCPUs (AMD EPYC).", "HSE06 band edges of a bulk crystal in our DFT code, 2 runs (3 to 4 atoms): 8 s each on 16 vCPUs (AMD EPYC).", "r²SCAN+rVV10 relaxation of a slab in our DFT code, 3 runs (72 to 168 atoms): 28 to 1,162 s each on 16 vCPUs (AMD EPYC, Intel Xeon).", "r²SCAN+rVV10 single point of a slab in our DFT code, 3 runs (72 to 168 atoms): 32 to 467 s each on 16 vCPUs (AMD EPYC)."]}